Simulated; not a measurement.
{"formula": "NbIrS4", "space_group": "Pmn2_1", "property": "Seebeck coefficient against doping and temperature", "of": {"carriers": "holes"}, "method": {"name": "Boltzmann equation at a constant relaxation time, on HSE06's bands with spin–orbit coupling, as our own script fitted them to its levels and r²SCAN's", "program": "The DFT code and BoltzTraP2 26.3.1", "known_error": "In our tests on 16 doped crystals with gaps under 1 eV in r²SCAN, it missed 66 measured coefficients by 20 μV/K in the median, and nine in ten by under 70. Our checks add no k-points between the lines that a note describes, so a value can occasionally be off by several times what they show, above all where many bands cross near an edge, as in a supercell."}, "notes": ["Each mass is that of one parabolic band with as many holes and the same conductivity or Seebeck coefficient. Those are of the holes alone, and count the undoped crystal's own among them.", "The values without an axis are for grains of all orientations side by side.", "While one sign of carrier conducts, the coefficient depends on how the relaxation time changes with energy, and not on its length. The second set of values has scattering in proportion to the density of states, which in doped crystals missed measurements by more, nearly always falling short, and sometimes had the wrong sign.", "The highest power factor is sought among the dopings of 10¹⁷ to 10²¹ per cm³ that give the coefficient the carriers' own sign, and leave the Fermi level within 0.5 eV of the gap.", "Doping only moves the Fermi level in the static crystal's bands, which is crude at 10²¹ per cm³. Phonon drag and polarons are left out, and whether the crystal can be so doped or so heated isn't calculated."], "caution": "Some of these results are doubtful; see the notes after them.", "structure": {"cell": {"a": 3.474, "b": 11.287, "c": 11.796}, "sites": [["Ir", "2a", 0, 0.0348, 0], ["Ir", "2a", 0, 0.2421, 0.496], ["Nb", "2a", 0, 0.5507, 1.0029], ["Nb", "2a", 0, 0.7575, 0.4954], ["S", "2a", 0, 0.0583, 0.3949], ["S", "2a", 0, 0.1867, 0.8596], ["S", "2a", 0, 0.3487, 0.1102], ["S", "2a", 0, 0.3921, 0.6385], ["S", "2a", 0, 0.5555, 0.3895], ["S", "2a", 0, 0.7003, 0.8656], ["S", "2a", 0, 0.8513, 0.1004], ["S", "2a", 0, 0.9093, 0.6308]], "relaxed_in": "r²SCAN+rVV10", "starting_structure": "a guess, made by putting other elements into another crystal's structure, and relaxing or resizing it with learned potentials"}, "values": {"net_doping_per_cm3": [1e+18, 1e+19, 1e+20, 1e+21], "seebeck_coefficient_microvolt_per_K": {"300 K": [622, 423, 224, 39], "600 K": [647, 478, 280, 92], "900 K": [-157, 380, 326, 147]}, "seebeck_coefficient_with_scattering_by_density_of_states_microvolt_per_K": {"300 K": [606, 408, 207, 6], "600 K": [619, 452, 253, 63], "900 K": [-234, 321, 292, 111]}, "seebeck_coefficient_by_axis_microvolt_per_K": {"a": {"300 K": [639, 441, 241, 63], "600 K": [647, 504, 307, 124], "900 K": [-300, 326, 359, 180]}, "b": {"300 K": [602, 404, 204, -9], "600 K": [637, 441, 241, 28], "900 K": [444, 453, 269, 66]}, "c": {"300 K": [632, 434, 239, 44], "600 K": [676, 481, 281, 71], "900 K": [471, 491, 309, 110]}}, "conductivity_over_relaxation_time_1e18_per_ohm_m_s": {"300 K": [0.014, 0.14, 1.4, 10], "600 K": [0.012, 0.11, 1.1, 8.6], "900 K": [0.073, 0.11, 0.94, 7.8]}, "conductivity_over_relaxation_time_by_axis_1e18_per_ohm_m_s": {"a": {"300 K": [0.017, 0.17, 1.8, 17], "600 K": [0.018, 0.17, 1.7, 16], "900 K": [0.18, 0.21, 1.6, 16]}, "b": {"300 K": [0.019, 0.19, 1.8, 8.8], "600 K": [0.013, 0.13, 1.2, 6.4], "900 K": [0.029, 0.091, 0.82, 4.9]}, "c": {"300 K": [0.0051, 0.051, 0.52, 5.0], "600 K": [0.0047, 0.047, 0.46, 3.6], "900 K": [0.013, 0.04, 0.37, 2.9]}}, "undoped_seebeck_coefficient_microvolt_per_K": {"600 K": -298, "900 K": -259}, "undoped_seebeck_coefficient_with_scattering_by_density_of_states_microvolt_per_K": {"600 K": -339, "900 K": -325}, "undoped_seebeck_coefficient_by_axis_microvolt_per_K": {"a": {"600 K": -523, "900 K": -382}, "b": {"600 K": 579, "900 K": 406}, "c": {"600 K": 612, "900 K": 429}}, "undoped_conductivity_over_relaxation_time_1e18_per_ohm_m_s": {"600 K": 0.0032, "900 K": 0.077}, "undoped_conductivity_over_relaxation_time_by_axis_1e18_per_ohm_m_s": {"a": {"600 K": 0.0075, "900 K": 0.2}, "b": {"600 K": 0.0014, "900 K": 0.025}, "c": {"600 K": 0.00051, "900 K": 0.011}}, "undoped_carriers_of_each_sign_per_cm3": {"600 K": 9.2e+16, "900 K": 2.4e+18}, "fermi_level_below_the_valence_band_top_eV": {"300 K": [-0.13, -0.07, -0.01, 0.12], "600 K": [-0.31, -0.19, -0.06, 0.1], "900 K": [-0.42, -0.32, -0.14, 0.08]}, "conductivity_mass_in_electron_masses": {"300 K": [2.1, 2.1, 2.1, 2.7], "600 K": [2.4, 2.5, 2.5, 3.3], "900 K": [2.9, 2.9, 3.0, 3.6]}, "seebeck_mass_in_electron_masses": {"300 K": [2.7, 2.7, 2.5, 1.3], "600 K": [2.1, 2.1, 2.0, 1.6], "900 K": [2.0, 2.0, 2.0, 2.0]}, "highest_power_factor_over_relaxation_time_1e10_W_per_m_K2_s": {"300 K": 7.4, "600 K": 11, "900 K": 17}, "doping_at_that_power_factor_per_cm3": {"300 K": 2e+20, "600 K": 3e+20, "900 K": 9e+20}, "seebeck_coefficient_at_that_power_factor_microvolt_per_K": {"300 K": 174, "600 K": 184, "900 K": 155}, "gap_of_these_bands_eV": 0.85}, "ground_state": {"method": "r²SCAN+rVV10", "program": "dft", "energy_above_hull_meV_per_atom": 0, "magnetic_order": "none"}, "notes_on_the_results": {"notes": ["The bands are r²SCAN's, corrected by a fit to HSE06's own levels at 36 k-points. Near the edges the fit misses a point that is left out of it by about 5 meV, on average.", "The bands have a gap of 0.85 eV, against a gap of 0.37 eV in r²SCAN with spin–orbit coupling. HSE06 was made self-consistent on a thin k-mesh, which can widen a narrow gap by about 0.05 eV.", "Within 0.3 eV of their top, the valence bands have maxima at the zone-boundary point k = (0, 0.5, 0) (one valley), at the zone-boundary point k = (0, 0.5, 0.5) (one valley, 0.02 eV lower) and at the zone-boundary point k = (0, 0.5, 0) (one valley, 0.26 eV lower). Here k is in the reciprocal axes of the conventional cell. Valleys with a barrier of under 15 meV between them count as one. Where two bands cross, the interpolation can make the crossing look like a valley.", "The sums count the calculated bands' states within 1.2 eV of the band edges, with BoltzTraP2's limit on the Fermi function's argument (fd._FD_XMAX) set to 60. For the second set, our script finds the mean squared velocity at each energy in bins of 0.005 meV, on up to eight randomly shifted k-meshes.", "BoltzTraP2 interpolated the bands from 496 k-points that symmetry leaves distinct, and misses further points near the edges by about 1 meV. The crystal's lattice planes lie up to 11.8 Å apart, so each k-point near a band edge was put on a line of 16 across the zone, at right angles to those planes. As a check, the sums were repeated with lines of half as many, and with a Fourier series that is smoother from one line to the next, each time with other random shifts. That changes the given tables of Seebeck coefficients and conductivities by 2% or less, with a coefficient's size taken as at least 86 μV/K and at most 500.", "The undoped crystal's own electrons and holes change the coefficient by 10 μV/K or more up to 10¹⁸ per cm³ at 600 K and up to 10¹⁹ at 900 K, and the second set's often at heavier doping and lower temperature too. Those values, of which some even have their sign reversed, hang on the gap, and on giving electrons and holes the same relaxation time.", "The undoped values hang on the gap, and the coefficient above all on the assumption that electrons and holes have the same relaxation time. At 600 K they hold only for a perfect crystal, since a real one's defects can outnumber so few carriers. At 300 K so few carriers cross the gap that they aren't given.", "The remaining notes are on the crystal's structure and ground state.", "Learned potentials relaxed some other structures of this formula and put them higher, and DFT didn't calculate them, so one may still be lower.", "In r²SCAN+rVV10, a gap as narrow as this crystal's is often half the real one, or less."]}, "run_times": {"this_property": ["r²SCAN single point (24 atoms, 24 k-points): 26 s on 4 vCPUs (AMD EPYC).", "r²SCAN single point (24 atoms, 96 k-points): 27 s on 16 vCPUs (AMD EPYC).", "r²SCAN single point with band energies, 2 runs (24 atoms, 48 k-points): 17 s (bands at 12 k-points) and 56 s (bands at 88 k-points) on 16 vCPUs (AMD EPYC).", "r²SCAN+SOC single point with band energies, 7 runs (24 atoms, 40 k-points): from 45 s (bands at 6 k-points) to 3.1 min (bands at 40 k-points) on 16 vCPUs (Intel Xeon), summing to 12 min.", "Gaussian-process model of a hybrid's correction to the bands, 3 runs: 2 to 3 s each on 4 vCPUs (AMD EPYC), summing to 7 s.", "HSE06+SOC single point with band energies, 5 runs (24 atoms, 10 k-points, bands at 6 k-points, light settings): 3.3 to 5.9 min each on 32 vCPUs (Intel Xeon), summing to 25 min.", "r²SCAN+SOC single point with band energies, 5 runs (24 atoms, 40 k-points): from 94 s to 2.6 min (both of those: bands at 65 k-points) on 16 vCPUs (Intel Xeon), summing to 11 min.", "BoltzTraP2, band interpolation and Boltzmann transport, 3 runs (24 atoms, 30 bands): from 15 s (268 irreducible k-points) to 21 s (496 irreducible k-points) on 4 vCPUs (AMD EPYC), summing to 55 s.", "BoltzTraP2, band interpolation and search for valleys (24 atoms, 30 bands, 178 irreducible k-points): 3 s on 4 vCPUs (AMD EPYC).", "Together these used 20 vCPU-hours."]}}